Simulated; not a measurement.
{"material": "amorphous SiO₂ on 4H-SiC(11-20), slab 2 of 3", "what": "A dielectric film's permittivity, and the inverse capacitance of its ideal interface, calculated in r²SCAN+rVV10", "check_against_measurements": "Neither the interface capacitance nor the permittivity was checked against measurements on such a channel. On six capacitors the same method's interface capacitance failed its check, doing worse than guessing. So it is only this model interface's, and shouldn't be taken for a real device's.", "starting_cell": "A slab has 17 Å of the channel, at r²SCAN's lattice from VASP, under 14 Å of the insulator, in a cell of 107 Å² with vacuum on both sides. Hydrogen closes the channel's back, and one of its deep planes is held. The film is one small network of tetrahedra, which stands in for the glass but repeats with the cell. Its own bonds all join a cation to an anion, hydrogen closes its top, and the interface is abrupt, with no interlayer. The channel has 16 cut bonds. By our own rule, those of its less electronegative atoms go to the film's anions, and any others to its cations. 16 networks were annealed by switching bonds under a model of springs. The learned potential PET-MAD relaxed 12 of low energy, of which 12 kept their bonds. r²SCAN in our DFT code (PAW, 500 eV) relaxed the lowest 3 of those to 0.04 eV/Å. The runs that made it aren't among those below.", "relaxation": "r²SCAN+rVV10 in our DFT code relaxed that cell again, to 0.01 eV/Å, on r²SCAN's lattice, at which it leaves the channel in slight tension (about 0.6% in Ge), with no spin and with only its lowest 3 Å held. No atom moved more than 0.32 Å. It wasn't searched for unstable modes.", "warnings": ["The channel is only about 2 to 3 nm thick, so it is a quantum well and not a wafer's inversion layer. The inverse capacitance includes the carriers' depth in it, and so depends on its thickness, on their sign and density, and on whether the interface holds them. In many such cells they spread through the whole well.", "The k-mesh is too coarse to resolve the subbands away from Γ, or any other valleys, and there is no spin–orbit coupling. Neither effect was tested.", "So small a cell of a glass gives only rough values."], "definitions": "The permittivity is along the film's normal. For a film of thickness t, 1/C per area is t/(ε ε₀) plus this one interface's inverse capacitance, and a capacitor's other interface adds its own. t counts from an arbitrary plane between the two sides, at the height 25.25 Å in the structure below, and each Å by which that plane is moved into the film adds 11.29/ε m²/F. A negative value only means that the film acts thinner than t. The added oxide thickness is the same quantity in Å of SiO₂. The channel's quantum capacitance is left out, and is a further term in series, which can be far larger.", "with_relaxed_ions": {"method": "r²SCAN+rVV10, on 3×3 k-points with 0.026 eV of Fermi–Dirac smearing. A charged sheet over the film draws in 3×10¹² holes per cm², and the values come from a straight line through the potential's change in the film. The ions relax in its field, at 0 K, with the film free along its normal and in shear but clamped in its plane. Constant forces cancel those that the first relaxation left.", "program": "Our DFT code (PAW, 500 eV)", "known_error": "The inverse capacitance depends on the model by several m²/F. Two of CaF₂ on Si(111), with 20 and 30 Å of Si, differ by 3.2. Four of SiO₂ on Si(001), with different bonding, were nearly 5 apart in a trial, which missed our bar of 2.9. The permittivity's error is unknown here. In thicker, unstrained crystalline films on metals it was a median of 4% from measurements, but four of five above 30 were 18 to 110% too high.", "warnings": ["Some of these results are doubtful; see the notes after them."], "why_null": "The film is too thin or uneven for one permittivity, which varies by 12% in its middle. The inverse capacitance's own estimated error is 3.2 m²/F.", "errors_from_the_lines_bend_and_any_leak_alone": {"permittivity": 0.4, "inverse_capacitance_m2_per_F": 3.0}, "static_permittivity": null, "inverse_interface_capacitance_m2_per_F": null, "added_oxide_thickness_A": null, "notes_on_the_results": {"warnings": ["The gate stack's results may be inaccurate because the permittivity varies by 11.7% near the middle of the film. Use a thicker film of one material."]}}, "with_frozen_ions": {"method": "r²SCAN+rVV10, on 3×3 k-points with 0.026 eV of Fermi–Dirac smearing. A charged sheet over the film draws in 3×10¹² holes per cm², and the values come from a straight line through the potential's change in the film. The ions are frozen.", "program": "Our DFT code (PAW, 500 eV)", "known_error": "The inverse capacitance depends on the model by several m²/F. Two of CaF₂ on Si(111), with 20 and 30 Å of Si, differ by 3.2. Four of SiO₂ on Si(001), with different bonding, were nearly 5 apart in a trial, which missed our bar of 2.9. The permittivity's error is unknown here. In thicker, unstrained crystalline films on metals it was 5% too high on average.", "warnings": ["Some of these results are doubtful; see the notes after them."], "why_null": "The film is too thin or uneven for one permittivity, which varies by 7% in its middle. The inverse capacitance's own estimated error is 3.2 m²/F.", "errors_from_the_lines_bend_and_any_leak_alone": {"permittivity": 0.1, "inverse_capacitance_m2_per_F": 3.0}, "electronic_permittivity": null, "inverse_interface_capacitance_m2_per_F": null, "added_oxide_thickness_A": null, "notes_on_the_results": {"warnings": ["The gate stack's results may be inaccurate because the permittivity varies by 6.8% near the middle of the film. Use a thicker film of one material."]}}, "structure": {"about": "As relaxed above.", "cell_in_the_plane_A": [[10.656, 0.0], [0.0, 10.071]], "symbols": "Si C Si C Si C Si C Si C Si C Si C Si C Si C Si C Si C Si C Si C Si C Si C Si C Si C Si C Si C Si C Si C Si C Si C Si C Si C Si C Si C Si C Si C Si C Si C Si C Si C Si C Si C Si C Si C Si C Si C Si C Si C Si C Si C Si C Si C Si C Si C Si C Si C Si C Si C Si C Si C Si C Si C Si C Si C Si C Si C Si C Si C Si C Si C Si C Si C Si C Si C Si C Si C Si C Si C Si C Si C Si C Si C Si C Si C Si C Si C Si C Si C Si C Si C Si C Si C Si C Si C Si C Si C Si C Si C Si C Si C Si C Si C Si C H H H H H H H H H H H H H H H H Si Si Si Si Si Si Si Si Si Si Si Si Si Si Si Si Si Si Si Si Si Si Si Si Si Si Si Si Si Si Si Si Si Si Si O O O O O O O O O O O O O O O O O O O O O O O O O O O O O O O O O O O O O O O O O O O O O O O O O O O O O O O O O O O O O O O O O O H H H H H H H H", "positions_A": "0.04 0.21 24.64; 0.22 2.06 24.56; 1.96 2.58 24.34; 1.70 4.37 24.62; 1.63 7.56 24.78; 1.73 9.50 24.80; 3.46 5.07 24.70; 3.42 6.93 24.78; 5.45 9.90 24.60; 5.34 1.74 24.69; 7.07 2.47 24.61; 7.06 4.34 24.57; 7.17 7.52 24.64; 7.23 9.41 24.64; 8.80 5.00 24.51; 8.90 6.86 24.76; 0.86 5.07 23.10; 0.88 6.96 23.15; 2.68 10.04 23.17; 2.77 1.83 22.95; 4.49 2.48 23.11; 4.39 4.39 23.14; 4.40 7.52 23.19; 4.45 9.39 23.12; 6.17 5.02 23.06; 6.21 6.92 23.12; 8.05 10.07 23.09; 8.03 1.89 23.10; 9.81 2.56 23.08; 9.74 4.43 23.02; 9.78 7.58 23.19; 9.83 9.49 23.13; 0.02 0.00 21.57; 0.02 1.89 21.54; 1.79 2.51 21.50; 1.76 4.40 21.56; 1.77 7.55 21.60; 1.80 9.43 21.60; 3.53 5.02 21.58; 3.55 6.91 21.61; 5.34 10.06 21.58; 5.37 1.88 21.57; 7.14 2.51 21.55; 7.09 4.40 21.54; 7.09 7.55 21.58; 7.12 9.44 21.58; 8.86 5.06 21.53; 8.87 6.96 21.62; 0.88 5.04 20.02; 0.89 6.93 20.06; 2.68 10.07 20.05; 2.68 1.89 19.99; 4.46 2.51 20.03; 4.43 4.40 20.03; 4.44 7.54 20.06; 4.45 9.43 20.04; 6.21 5.03 20.02; 6.21 6.93 20.04; 8.00 10.07 20.03; 8.01 1.89 20.01; 9.78 2.52 20.01; 9.76 4.41 20.01; 9.77 7.56 20.06; 9.78 9.44 20.04; 0.01 10.07 18.50; 0.01 1.89 18.48; 1.78 2.52 18.47; 1.77 4.40 18.49; 1.77 7.55 18.51; 1.78 9.44 18.51; 3.55 5.03 18.50; 3.55 6.93 18.51; 5.33 10.07 18.50; 5.34 1.89 18.49; 7.11 2.52 18.49; 7.10 4.40 18.48; 7.10 7.55 18.50; 7.11 9.44 18.50; 8.88 5.04 18.48; 8.88 6.93 18.51; 0.89 5.04 16.95; 0.89 6.93 16.97; 2.67 10.07 16.96; 2.67 1.89 16.94; 4.44 2.52 16.96; 4.44 4.40 16.96; 4.44 7.55 16.97; 4.44 9.44 16.96; 6.21 5.03 16.95; 6.22 6.93 16.96; 8.00 10.07 16.96; 8.00 1.89 16.95; 9.77 2.52 16.95; 9.77 4.41 16.95; 9.77 7.55 16.97; 9.77 9.44 16.96; 0.00 0.00 15.42; 0.00 1.89 15.41; 1.78 2.52 15.41; 1.78 4.40 15.42; 1.78 7.55 15.43; 1.78 9.44 15.42; 3.55 5.03 15.42; 3.55 6.93 15.43; 5.33 0.00 15.42; 5.33 1.89 15.42; 7.11 2.52 15.42; 7.10 4.40 15.41; 7.10 7.55 15.42; 7.11 9.44 15.42; 8.88 5.04 15.41; 8.88 6.93 15.43; 0.89 5.04 13.88; 0.89 6.93 13.89; 2.67 0.00 13.88; 2.67 1.89 13.88; 4.44 2.52 13.88; 4.44 4.40 13.88; 4.44 7.55 13.89; 4.44 9.44 13.89; 6.22 5.04 13.88; 6.22 6.93 13.88; 7.99 0.00 13.88; 7.99 1.89 13.88; 9.77 2.52 13.88; 9.77 4.40 13.88; 9.77 7.55 13.89; 9.77 9.44 13.88; 0.00 0.00 12.35; 0.00 1.89 12.34; 1.78 2.52 12.34; 1.78 4.40 12.34; 1.78 7.55 12.35; 1.78 9.44 12.35; 3.55 5.03 12.35; 3.55 6.93 12.35; 5.33 0.00 12.35; 5.33 1.89 12.34; 7.10 2.52 12.34; 7.10 4.40 12.34; 7.10 7.55 12.35; 7.10 9.44 12.35; 8.88 5.04 12.34; 8.88 6.93 12.35; 0.89 5.04 10.81; 0.89 6.93 10.81; 2.67 0.00 10.81; 2.66 1.89 10.81; 4.44 2.52 10.81; 4.44 4.41 10.81; 4.44 7.55 10.81; 4.44 9.44 10.81; 6.21 5.04 10.81; 6.22 6.93 10.81; 7.99 0.00 10.81; 7.99 1.89 10.81; 9.77 2.52 10.81; 9.77 4.41 10.81; 9.77 7.55 10.81; 9.77 9.44 10.81; 0.01 0.00 9.27; 0.00 1.89 9.27; 1.77 2.52 9.27; 1.78 4.41 9.27; 1.78 7.56 9.27; 1.78 9.44 9.27; 3.55 5.04 9.27; 3.55 6.93 9.27; 5.33 0.00 9.27; 5.33 1.89 9.27; 7.10 2.52 9.27; 7.10 4.41 9.27; 7.11 7.56 9.27; 7.10 9.44 9.27; 8.87 5.04 9.27; 8.88 6.93 9.27; 0.88 5.05 7.75; 0.87 6.92 7.77; 2.67 0.01 7.75; 2.68 1.89 7.76; 4.43 2.53 7.75; 4.47 4.39 7.77; 4.44 7.56 7.75; 4.41 9.42 7.77; 6.21 5.05 7.75; 6.20 6.92 7.77; 8.00 0.01 7.75; 8.01 1.89 7.77; 9.76 2.53 7.75; 9.79 4.39 7.77; 9.77 7.56 7.75; 9.74 9.42 7.77; 1.57 4.59 6.50; 1.37 7.29 6.87; 1.99 9.62 6.51; 2.18 2.26 6.87; 5.12 2.06 6.51; 3.95 4.73 6.87; 3.76 7.09 6.51; 4.93 9.77 6.87; 6.89 4.59 6.50; 6.70 7.29 6.87; 7.31 9.62 6.50; 7.50 2.26 6.87; 10.45 2.06 6.51; 9.28 4.73 6.87; 9.09 7.09 6.51; 10.25 9.77 6.87; 2.17 4.02 38.75; 5.12 10.05 30.53; 4.04 7.71 26.38; 1.14 5.80 36.45; 6.15 5.09 25.98; 5.97 5.03 30.39; 8.10 0.24 26.06; 5.96 7.71 34.51; 1.68 4.34 33.95; 0.34 3.54 25.76; 7.24 8.69 37.17; 4.77 7.80 38.76; 9.48 2.69 29.76; 1.89 8.94 39.01; 9.74 6.95 26.52; 9.78 4.04 32.43; 7.05 5.18 33.21; 5.16 4.68 38.34; 8.27 8.71 28.43; 5.51 7.52 28.94; 0.96 1.42 37.33; 1.31 2.08 28.28; 9.11 5.55 40.46; 4.35 2.66 29.04; 7.07 4.05 36.06; 2.38 9.89 26.58; 8.12 4.78 28.26; 1.92 1.34 34.31; 3.89 9.32 33.20; 8.65 1.27 36.37; 8.97 6.19 37.45; 9.69 1.03 33.48; 8.18 0.21 30.96; 3.17 6.79 34.53; 4.32 1.94 26.23; 4.68 6.88 35.11; 0.62 0.69 33.58; 1.33 0.65 27.49; 2.86 2.41 25.70; 0.20 1.90 29.43; 5.89 8.72 38.03; 7.64 9.94 27.56; 8.61 5.06 32.86; 9.83 3.84 30.84; 10.35 6.46 36.67; 2.91 5.37 33.79; 1.69 1.40 35.90; 5.70 4.11 36.92; 9.25 5.40 38.83; 1.51 2.65 38.21; 4.90 4.00 29.74; 6.14 4.69 31.96; 9.52 2.61 33.16; 6.95 8.19 35.66; 2.19 2.83 33.75; 4.87 1.44 29.92; 1.73 5.30 37.86; 4.67 6.95 27.67; 1.05 4.52 35.45; 6.76 6.74 33.50; 4.96 2.65 27.53; 8.37 1.70 30.36; 7.77 2.62 36.30; 6.37 6.70 25.83; 2.98 7.99 33.45; 0.65 6.97 26.01; 3.79 0.56 26.89; 2.11 6.90 35.75; 4.01 9.71 31.64; 0.80 3.25 27.27; 6.81 4.61 27.35; 2.73 2.55 28.92; 3.79 3.89 38.69; 8.75 9.20 29.88; 7.09 7.60 28.56; 9.16 5.83 27.60; 4.90 6.27 38.23; 8.28 7.61 37.80; 8.03 5.27 36.51; 5.34 6.51 30.19; 0.54 4.67 32.87; 8.90 3.37 28.43; 9.01 0.11 32.34; 4.98 8.98 29.33; 5.38 9.02 33.76; 7.85 1.84 25.91; 6.70 4.25 34.49; 2.71 8.38 27.08; 9.67 10.00 25.87; 1.28 0.03 38.07; 3.31 8.39 38.42; 9.51 8.19 27.55; 8.97 0.72 34.88; 10.02 1.60 37.15; 4.56 4.68 25.89; 6.61 10.00 31.18; 7.86 0.10 37.16; 3.23 0.47 34.01; 7.45 5.05 29.73; 4.99 8.91 25.81; 9.60 4.31 25.75; 2.13 9.48 40.37; 9.01 4.19 41.03; 6.15 4.41 39.40; 7.89 6.33 40.79; 10.30 6.24 41.01; 0.92 7.83 39.03; 4.99 7.83 40.22; 1.74 4.24 40.13"}, "run_times": ["r²SCAN+rVV10 relaxation of the stack in our DFT code (317 atoms): 367 s on 60 vCPUs (Intel Xeon).", "r²SCAN+rVV10 gating of the stack with frozen ions in our DFT code (317 atoms): 688 s on 32 vCPUs (AMD EPYC).", "r²SCAN+rVV10 gating of the stack with relaxed ions in our DFT code (317 atoms): 1,964 s on 60 vCPUs (Intel Xeon)."]}